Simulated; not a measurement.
{"formula": "Zn3MnSe4", "space_group": "I-42m", "property": "magnetic ground state among collinear orders", "method": {"name": "r²SCAN", "program": "dft", "known_error": "On insulators without a U in our tests, it told rightly whether a magnet has a net moment or is an antiferromagnet in 124 of 135, missed measured ordered moments by 0.4 μB on average, and gave an order to 9 of 22 that really have none. Its competing phases and elements may have used one too. Put on one zero, their energies agreed within 0.13 meV per atom in nine of ten, but about one magnetic run in fifty ended in another state."}, "notes": ["The moments are spins alone, and a site's is that within a sphere whose radius is about 0.4 of its atom's shortest bond."], "caution": "Some of these results are doubtful; see the notes after them.", "values": {"magnetic_order": "antiferromagnetic", "kind_of_order_is_decided_in_this_method": true, "net_moment_μB_per_formula_unit": 0.0, "site_moments_μB": {"Mn": [4.29, -4.29]}, "list_of_orders": [{"order": "the ground state's order (spins opposed in half of the Mn–Mn pairs at 5.72 Å and half at 7.00 Å)", "energy_meV_per_magnetic_atom": -6.7}, {"order": "spins opposed in none of the Mn–Mn pairs at 5.72 Å and all at 7.00 Å", "energy_meV_per_magnetic_atom": -2.5}, {"order": "spins opposed in all of the Mn–Mn pairs at 5.72 Å and half at 7.00 Å", "energy_meV_per_magnetic_atom": -2.3}, {"order": "parallel spins", "energy_meV_per_magnetic_atom": 0}]}, "structure": {"cell": {"a": 5.72, "c": 11.429}, "sites": [["Zn", "2a", 0, 0, 0], ["Zn", "4d", 0, 0.5, 0.25], ["Mn", "2b", 0, 0, 0.5], ["Se", "8i", 0.2444, 0.2444, 0.1273]], "relaxed_in": "r²SCAN", "starting_structure": "a guess, made by putting other elements into another crystal's structure, and relaxing or resizing it with learned potentials"}, "ground_state": {"method": "r²SCAN", "program": "dft", "energy_above_hull_meV_per_atom": 12}, "notes_on_the_results": {"notes": ["By their coarse meshes of k-points, the list's energies can be several meV off.", "Spins are opposed in half of the Mn–Mn pairs at 5.72 Å and in half at 7.00 Å. The spins form alternating (101) layers, 5.1 Å apart.", "This is the lowest state found from four collinear starts. The list's distances and energies, per Mn, are from rougher runs with fewer k-points, on the structure relaxed from parallel spins. With the full k-points, and relaxed only where that promised a gain, this state lies 6.3 meV per Mn below parallel spins. Relaxing this order promised next to no gain, so its structure is the one to which the parallel start relaxed.", "Without a U, the gap in r²SCAN of a compound with moments on an open d shell can be several times too narrow."]}}